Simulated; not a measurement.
{"series": "Competing phases: perovskite SrTiO₃ with n times 1 Bi for Sr and 1 Sc for Ti, with its cations in a quasi-random order, stress-free", "what_changes": "the share", "about": "These values are gathered from the members' own records, and the series may have further members that aren't given here. A pair of members is compared in the methods that have both. The methods disagree on it if two put it in opposite orders, each by more than any stated margin, and it's otherwise too close to tell if one is within that margin. Signs are counted likewise. A percentage is null where the mean size is within the margin. Agreement between methods doesn't show that they're right.", "quantities": [{"quantity": "its energy over the compounds into which it could split, in meV per formula unit", "methods_and_checks": ["DFT in VASP at 0 K, in small ordered cells, from structures that the learned potential PET-MAD proposed. Each functional has its own relaxations, but for HSE06, which is on the r²SCAN+rVV10 structures. For such cells it has no check against measurements. A doped cell is one arrangement in one shape of cell, either of which can decide the sign of a change."], "members": [{"member": "n = 1 in 8 formula units, Sr₇BiTi₇ScO₂₄", "note": "The perovskite BiScO₃ cell ends in another form in the LDA than in r²SCAN+rVV10 and PBEsol, so their values are for different structures, in which some distances differ by about 0.6 Å or more, even at one volume.", "r²SCAN+rVV10": 57.3, "PBEsol": 50.5, "LDA": 58.8, "HSE06": 54.7}, {"member": "n = 2 in 8 formula units, Sr₆Bi₂Ti₆Sc₂O₂₄", "note": "As the cell repeats, its added Bi and Sc atoms form endless rows of sites under 4 Å apart. The perovskite BiScO₃ cell ends in another form in the LDA than in r²SCAN+rVV10 and PBEsol, so their values are for different structures, in which some distances differ by about 0.6 Å or more, even at one volume.", "r²SCAN+rVV10": 84.8, "PBEsol": 79.1, "LDA": 87.9, "HSE06": 84.8}, {"member": "n = 4 in 8 formula units, Sr₄Bi₄Ti₄Sc₄O₂₄", "note": "As the cell repeats, its added Bi and Sc atoms form an endless network of sites under 4 Å apart. The perovskite BiScO₃ cell ends in another form in the LDA than in r²SCAN+rVV10 and PBEsol, so their values are for different structures, in which some distances differ by about 0.6 Å or more, even at one volume.", "r²SCAN+rVV10": 95.1, "PBEsol": 90.5, "LDA": 102.9, "HSE06": 87.4}], "agreement": {"margin": 1.5, "all methods": {"on_each_member's_sign": {"agree": 3, "disagree": 0}, "on_each_pair's_order": {"agree": 3, "disagree": 0}}, "PBEsol against r²SCAN+rVV10": {"on_each_member's_sign": {"agree": 3, "disagree": 0}, "on_each_pair's_order": {"agree": 3, "disagree": 0}, "mean_difference": -5.7, "mean_absolute_difference_as_percent_of_the_mean_size": 7.2, "mean_absolute_difference_in_changes_between_members_as_percent_of_their_mean_size": 5.8}, "LDA against r²SCAN+rVV10": {"on_each_member's_sign": {"agree": 3, "disagree": 0}, "on_each_pair's_order": {"agree": 3, "disagree": 0}, "mean_difference": 4.13, "mean_absolute_difference_as_percent_of_the_mean_size": 5.2, "mean_absolute_difference_in_changes_between_members_as_percent_of_their_mean_size": 16.7}, "HSE06 against r²SCAN+rVV10": {"on_each_member's_sign": {"agree": 3, "disagree": 0}, "on_each_pair's_order": {"agree": 3, "disagree": 0}, "mean_difference": -3.43, "mean_absolute_difference_as_percent_of_the_mean_size": 4.3, "mean_absolute_difference_in_changes_between_members_as_percent_of_their_mean_size": 20.4}}}]}